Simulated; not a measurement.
{"material": "I-42d CuBS₂(103) on R-3c CaCO₃(0001)", "family": "junctions of semiconductors and insulators", "design": {"substrate": "CaCO3", "film": "CuBS2", "fit": 1}, "method": "One abrupt interface between two stoichiometric slabs in vacuum, at 0 K, with the film strained to the substrate. Indices are on the axes of each space group's standard setting. Each crystal was relaxed beforehand in r²SCAN+rVV10 in VASP. The learned potential PET-MAD ranked its faces and endings, and with D3 chose the arrangement, and but for magnetic metals and some other magnets set the film's thinning and inner displacements and each slab's far face, which DFT holds as they are. r²SCAN+rVV10 in our DFT code (PAW, 480 eV, dipole correction) relaxed up to 6 Å on each side of the interface, and the same atoms of each slab alone, for up to three pairs of endings. The values are those of the pair with the highest work of separation less the cost of its two cuts, which is the potential's less what the bare slabs gain in DFT. Band edges are those of the unstrained bulk crystals in HSE06, plus any spin–orbit shift from r²SCAN in VASP, lined up by the atoms' potentials in each slab's middle, and followed to the interface along any field there.", "check_against_measurements": {"summary": "The valence offsets were compared with published measurements on 103 pairs, whatever face was measured, and the conduction offsets on 40, many of them derived from measured gaps. They were 0.91 and 0.93 eV off (root mean square). Half of the valence offsets were within 0.38 eV, but 19 missed by over 1 eV, and the worst by 3.9 eV. Sorted afterwards, those with a face that is said to be made neutral by a partly filled plane, or with a warning of a field, did no better than predicting no change, and those with a gap of over 6 eV were about 1.2 eV off. The work and the dipole are unchecked. About a fifth of the library was added after this comparison: most of its magnets, ordered alloys and semimetals, every crystal of over 24 atoms, and those with Pr, Nd or a noble gas.", "properties": {"valence offset": {"bar": "missed, with a mean error in a change of 0.92 eV, against a bar of 0.35 and 1.76 for predicting no change", "least_change_taken_as_resolved": "0.95 eV"}, "conduction offset": {"bar": "missed, with a mean error in a change of 0.70 eV, against a bar of 0.35 and 1.42 for predicting no change", "least_change_taken_as_resolved": "0.95 eV"}}}, "known_limit": "Our DFT code often warns that a k-mesh, which is shifted off Γ, lacks the crystal's symmetry. For 107 bulk crystals with that warning, the HSE06 gaps were within 0.1 eV of VASP's. Its effect on the slabs is untested.", "warnings": ["Nothing tests how far the two crystals would react in time, or whether this interface could be grown. Other faces, endings or oxygen contents can give very different values."], "caution": "Some of these results are doubtful; see the notes after them.", "substrate": {"formula": "CaCO3", "space_group": "R-3c", "lattice_lengths_A": [5.006, 5.006, 16.782], "face": "(0001)", "cells_in_the_ending": 2, "outer_planes_before_relaxing": "CO₃, Ca₂ at 1.4 Å, C₂O₆ at 2.8 Å", "on_the_relaxed_bare_face": "each element's outermost atom lies at a depth of 0.0 Å for O, 0.1 Å for C and 1.0 Å for Ca", "hse06_gap_eV": 7.13, "r2scan_rvv10_gap_without_spin_orbit_coupling_eV": 5.76, "spin_orbit_coupling_included": false, "bare_ionisation_energy_eV": 7.47, "bare_electron_affinity_eV": 0.34}, "film": {"formula": "CuBS2", "space_group": "I-42d", "lattice_lengths_A": [4.974, 4.974, 9.012], "face": "(103)", "cells_in_the_ending": 1, "outer_planes_before_relaxing": "S, B at 0.5 Å, S at 0.8 Å, B at 1.1 Å", "on_the_relaxed_bare_face": "each element's outermost atom lies at a depth of 0.0 Å for S, 1.0 Å for B and 1.7 Å for Cu", "note": "The lattice lengths are the unstrained crystal's, and the bare levels the strained film's.", "hse06_gap_eV": 2.74, "r2scan_rvv10_gap_without_spin_orbit_coupling_eV": 1.91, "spin_orbit_coupling_included": true, "bare_ionisation_energy_eV": 6.86, "bare_electron_affinity_eV": 4.13}, "fit": "2 cells of CuBS₂(103) on 4 of CaCO₃(0001), with [010] along [11-20], in 86.8 Å² and 252 atoms; the film is strained by +0.7% and −0.5% in the plane and −0.1% along its normal", "values": {"valence_offset_eV": 2.38, "conduction_offset_eV": -2.01, "work_of_separation_J_per_m2": 0.82, "shortest_distance_across_A": 1.45, "interface_dipole_eV": 1.77, "alignment": "straddling (type I), with the lower conduction edge in CuBS₂ and the higher valence edge in CuBS₂"}, "standard_errors": {}, "definitions": {"valence_offset_eV": "The film's valence edge less the substrate's.", "conduction_offset_eV": "The film's conduction edge less the substrate's.", "work_of_separation_J_per_m2": "The energy to part the interface into two relaxed slabs, with the film still strained.", "shortest_distance_across_A": "The shortest distance between an atom of the substrate and one of the film.", "interface_dipole_eV": "How far joining raises the film's levels against the substrate's, from where a common vacuum level puts them."}, "search": ["the learned potential PET-MAD, with D3's dispersion, relaxed 128 placings of 4 pairs of endings, and has a work of separation of 0.80 J/m² for this one", "CaCO₃(0001) is made neutral by a partly filled outer plane, and ends, before relaxing and in 2 cells of its face, in CO₃, Ca₂ at 1.4 Å, C₂O₆ at 2.8 Å", "CuBS₂ ends, before relaxing and in one cell of its face, in S, B at 0.5 Å, S at 0.8 Å, B at 1.1 Å"], "other_endings": ["in the same DFT with CuBS₂ ending in Cu, S at 0.3 Å, CuS at 0.7 Å, B at 1.3 Å, which ranks 0.30 J/m² behind: valence offset +1.72 eV, conduction offset −2.68 eV, dipole +0.32 eV and work of separation 0.52 J/m², with a bare ionisation energy of 6.08 eV for CuBS₂ and Cu–O nearest across (its joined cell's furthest atom, of O, moved 1.73 Å; less sure, for a rearranged joined cell)", "in the same DFT with CaCO₃ ending in Ca, C₂O₆ at 1.4 Å, Ca₂ at 2.8 Å and CuBS₂ ending in Cu, S at 0.3 Å, CuS at 0.7 Å, B at 1.3 Å, which ranks 0.32 J/m² behind: valence offset +1.55 eV, conduction offset −2.85 eV, dipole +1.75 eV and work of separation 0.64 J/m², with a bare ionisation energy of 5.88 eV for CaCO₃, a bare ionisation energy of 6.08 eV for CuBS₂ and Cu–O nearest across (its joined cell's furthest atom, of Cu, moved 1.90 Å; less sure, for a rearranged joined cell and the start of a reaction or of mixing)"], "bonding": "shortest distance across 1.45 Å (B–O, the film's atom first); contacts within 1.17 times their covalent radii and 0.7 Å of both atoms' shortest: B–O 2.3 per nm² at 1.45–1.47 Å, S–Ca 4.6 per nm² at 2.84–2.99 Å", "structure": {"cell_A": [[-2.503, 4.336, 0.0], [-15.019, -8.671, 0.0], [0.0, 0.0, 51.2]], "symbols": "C O O O Ca Ca C O O O C O O O Ca Ca C O O O C O O O Ca Ca C O O O C O O O Ca Ca C O O O C O O O Ca Ca C O O O C O O O Ca Ca C O O O C O O O Ca Ca O O C O C O O O Ca Ca C O O O C O O O Ca Ca C O O O C O O O Ca Ca C O O O C O O O Ca Ca C O O O C O O O Ca Ca C O O O C O O O Ca Ca C O O O C O O O Ca Ca O O C O Cu S Cu S B S B S Cu S Cu S B S B S Cu S Cu S B S B S Cu S Cu S B S B S Cu S Cu S B S B S Cu S Cu S B S B S Cu S Cu S B S B S Cu S Cu S B S B S Cu S Cu S B S B S Cu S Cu S B S B S Cu S Cu S B S B S Cu S Cu S B S B S Cu S Cu S B S B S Cu S Cu S B S B S", "substrate_atoms": 140, "positions_from_the_learned_potential_A": [[-7.49, 1.23, 6.88], [-6.3, 1.67, 6.78], [-7.72, -0.04, 6.9], [-5.99, -2.31, 7.07], [-5.35, -0.2, 7.84], [-7.19, -4.1, 8.1], [-7.57, -1.45, 9.56], [-1.8, -0.31, 9.04], [-8.85, -1.48, 9.37], [-4.45, 1.79, 9.22], [-2.51, -1.39, 9.2], [-6.94, -0.34, 9.57], [-3.78, -1.27, 9.38], [-6.94, -2.56, 9.73], [-2.57, 1.36, 10.7], [-4.93, -2.81, 10.84], [-5.01, -0.0, 12.2], [-3.15, 3.22, 12.2], [-3.72, -0.0, 12.2], [-8.16, -3.22, 12.2], [-10.01, -0.0, 12.2], [-5.65, -1.12, 12.2], [-8.72, -0.0, 12.2], [-5.65, 1.12, 12.2], [-5.01, 2.89, 13.6], [-7.51, -1.45, 13.6], [-7.51, 1.45, 15.0], [-1.86, 2.56, 15.0], [-6.3, -2.89, 15.0], [-1.86, 0.33, 15.0], [-2.5, 1.45, 15.0], [-4.36, -1.77, 15.0], [-3.79, 1.45, 15.0], [-6.86, 0.33, 15.0], [-10.01, -0.0, 16.4], [-5.01, -0.0, 16.4], [-5.01, 2.89, 17.8], [-8.16, -2.56, 17.8], [-3.72, 2.89, 17.8], [-8.16, -0.33, 17.8], [-7.51, -1.45, 17.8], [-5.65, 1.77, 17.8], [-6.22, -1.45, 17.8], [-3.15, -0.33, 17.8], [-2.5, 1.45, 19.2], [-7.51, 1.45, 19.2], [-4.94, 0.05, 20.61], [-6.88, -3.23, 20.55], [-6.23, 0.08, 20.65], [-9.31, -1.12, 20.56], [-9.99, -0.03, 20.53], [-4.29, 1.16, 20.66], [-1.33, -0.02, 20.65], [-4.31, -1.06, 20.54], [-7.43, -1.43, 21.91], [-5.01, 2.85, 22.07], [-2.53, 1.31, 23.46], [-8.16, 0.23, 23.49], [-1.26, 1.18, 23.41], [-5.41, -1.92, 23.06], [-7.44, 1.29, 23.45], [-3.29, 0.27, 23.42], [-6.19, 1.27, 23.8], [-3.07, 2.49, 23.54], [-17.39, -4.44, 24.9], [-4.99, -0.46, 24.79], [-7.89, -0.47, 26.68], [-6.87, -2.01, 25.35], [-7.94, -1.52, 25.8], [-9.08, -1.9, 25.48], [-15.0, -3.11, 6.88], [-13.81, -2.66, 6.78], [-15.23, -4.38, 6.9], [-13.5, -6.64, 7.07], [-12.86, -4.54, 7.84], [-14.7, -8.44, 8.1], [-15.08, -5.79, 9.56], [-9.31, -4.65, 9.04], [-16.36, -5.82, 9.37], [-11.96, -2.55, 9.22], [-10.02, -5.73, 9.2], [-14.45, -4.68, 9.57], [-11.29, -5.61, 9.38], [-14.45, -6.89, 9.73], [-10.08, -2.97, 10.7], [-12.44, -7.15, 10.84], [-12.52, -4.34, 12.2], [-10.66, -1.12, 12.2], [-11.23, -4.34, 12.2], [-15.66, -7.55, 12.2], [-17.52, -4.34, 12.2], [-13.16, -5.45, 12.2], [-16.23, -4.34, 12.2], [-13.16, -3.22, 12.2], [-12.52, -1.45, 13.6], [-15.02, -5.78, 13.6], [-15.02, -2.89, 15.0], [-9.37, -1.77, 15.0], [-13.81, -7.23, 15.0], [-9.37, -4.01, 15.0], [-10.01, -2.89, 15.0], [-11.87, -6.11, 15.0], [-11.3, -2.89, 15.0], [-14.37, -4.01, 15.0], [-17.52, -4.34, 16.4], [-12.52, -4.34, 16.4], [-12.52, -1.45, 17.8], [-15.66, -6.9, 17.8], [-11.23, -1.45, 17.8], [-15.66, -4.66, 17.8], [-15.02, -5.78, 17.8], [-13.16, -2.56, 17.8], [-13.73, -5.78, 17.8], [-10.66, -4.66, 17.8], [-10.01, -2.89, 19.2], [-15.02, -2.89, 19.2], [-12.52, -4.35, 20.65], [-14.46, -7.5, 20.61], [-13.8, -4.32, 20.66], [-16.88, -5.4, 20.65], [-0.04, 0.03, 20.63], [-11.83, -3.26, 20.73], [-8.77, -4.41, 20.49], [-11.9, -5.47, 20.58], [-15.1, -5.75, 22.12], [-10.03, -5.73, 21.94], [-9.94, -2.99, 23.36], [-15.84, -3.63, 23.36], [-8.72, -2.92, 23.0], [-13.07, -5.75, 23.29], [-12.58, -6.93, 23.36], [-10.35, -4.16, 23.76], [-13.8, -2.73, 23.4], [-10.75, -2.0, 23.35], [-7.79, -4.3, 24.73], [-12.42, -3.89, 24.72], [-13.34, -5.38, 26.08], [-14.55, -7.12, 26.77], [-14.44, -5.95, 26.05], [-15.45, -5.64, 25.39], [-12.02, -6.53, 44.16], [-12.55, -2.94, 44.42], [-9.36, -5.29, 43.66], [-0.95, 1.58, 44.05], [-15.32, -5.84, 42.98], [-13.51, -5.49, 43.04], [-12.56, -3.76, 42.71], [-10.68, -4.15, 42.25], [-0.96, 0.16, 42.23], [-16.3, -4.85, 41.72], [-13.14, -7.04, 41.43], [-13.39, -2.84, 41.2], [-10.29, -5.36, 40.77], [-2.12, 1.08, 40.46], [-16.24, -5.92, 40.09], [-14.37, -6.29, 39.66], [-13.38, -4.27, 39.46], [-11.2, -4.77, 39.16], [-10.56, -2.63, 38.84], [-17.07, -4.96, 38.65], [-13.97, -7.5, 38.19], [-14.57, -3.19, 37.87], [-11.13, -5.86, 37.55], [-11.78, -1.9, 37.09], [-2.03, 2.28, 36.9], [-14.87, -6.89, 36.59], [-14.23, -4.75, 36.27], [-11.98, -4.91, 36.08], [-11.38, -3.12, 35.62], [-3.22, 3.36, 35.3], [-14.8, -7.98, 34.98], [-15.45, -4.02, 34.52], [-11.96, -6.34, 34.33], [-12.28, -2.51, 34.02], [-9.13, -4.7, 33.7], [-15.65, -7.03, 33.51], [-15.05, -5.23, 33.05], [-13.14, -5.26, 32.73], [-12.21, -3.59, 32.41], [-10.36, -3.95, 31.97], [-0.6, 0.23, 31.77], [-15.97, -4.63, 31.45], [-12.82, -6.83, 31.13], [-13.07, -2.63, 30.95], [-9.96, -5.16, 30.51], [-1.79, 1.26, 30.15], [-15.93, -5.72, 29.82], [-14.07, -6.08, 29.4], [-13.12, -4.01, 29.14], [-10.91, -4.59, 28.92], [-10.23, -2.42, 28.4], [-16.77, -4.81, 28.35], [-13.73, -7.34, 27.97], [-14.33, -3.04, 27.5], [-10.66, -5.99, 27.7], [-11.69, -1.78, 26.68], [-5.76, -0.02, 44.16], [-3.79, -0.78, 44.42], [-3.1, 1.21, 43.66], [-9.71, -0.59, 44.05], [-6.56, -3.67, 42.98], [-7.25, 1.01, 43.04], [-3.8, -1.59, 42.71], [-4.42, 2.36, 42.25], [-9.72, -2.01, 42.23], [-7.54, -2.68, 41.72], [-6.88, -0.53, 41.43], [-4.63, -0.68, 41.2], [-4.04, 1.14, 40.77], [-10.88, -1.09, 40.46], [-7.47, -3.75, 40.09], [-8.11, 0.21, 39.66], [-4.62, -2.1, 39.46], [-4.95, 1.73, 39.16], [-1.8, -0.47, 38.84], [-8.31, -2.79, 38.65], [-7.72, -1.0, 38.19], [-5.81, -1.03, 37.87], [-4.88, 0.64, 37.55], [-3.02, 0.26, 37.09], [-8.29, -4.22, 36.9], [-8.62, -0.39, 36.59], [-5.46, -2.58, 36.27], [-5.72, 1.59, 36.08], [-2.62, -0.95, 35.62], [-9.48, -3.14, 35.3], [-8.54, -1.48, 34.98], [-6.69, -1.85, 34.52], [-5.7, 0.17, 34.33], [-3.52, -0.34, 34.02], [-2.88, 1.8, 33.7], [-9.39, -0.53, 33.51], [-6.29, -3.07, 33.05], [-6.89, 1.24, 32.73], [-3.45, -1.43, 32.42], [-4.1, 2.55, 31.99], [-9.37, -1.93, 31.74], [-7.2, -2.48, 31.44], [-6.55, -0.34, 31.15], [-4.29, -0.47, 30.98], [-3.68, 1.34, 30.55], [-10.56, -0.91, 30.11], [-7.13, -3.56, 29.8], [-7.75, 0.41, 29.4], [-4.22, -1.92, 29.24], [-4.56, 1.92, 28.94], [-1.56, -0.23, 28.41], [-7.94, -2.63, 28.34], [-7.33, -0.81, 27.98], [-5.35, -0.89, 27.59], [-4.2, 0.54, 27.73], [-2.8, 0.54, 26.62]], "relaxed_positions_A": [[-7.49, 1.23, 6.88], [-6.3, 1.67, 6.78], [-7.72, -0.04, 6.9], [-5.99, -2.31, 7.07], [-5.35, -0.2, 7.84], [-7.19, -4.1, 8.1], [-7.57, -1.45, 9.56], [-1.8, -0.31, 9.04], [-8.85, -1.48, 9.37], [-4.45, 1.79, 9.22], [-2.51, -1.39, 9.2], [-6.94, -0.34, 9.57], [-3.78, -1.27, 9.38], [-6.94, -2.56, 9.73], [-2.57, 1.36, 10.7], [-4.93, -2.81, 10.84], [-5.01, 0.0, 12.2], [-3.15, 3.22, 12.2], [-3.72, 0.0, 12.2], [-8.16, -3.22, 12.2], [-10.01, 0.0, 12.2], [-5.65, -1.12, 12.2], [-8.72, 0.0, 12.2], [-5.65, 1.12, 12.2], [-5.01, 2.89, 13.6], [-7.51, -1.45, 13.6], [-7.51, 1.45, 15.0], [-1.86, 2.56, 15.0], [-6.3, -2.89, 15.0], [-1.86, 0.33, 15.0], [-2.5, 1.45, 15.0], [-4.36, -1.77, 15.0], [-3.79, 1.45, 15.0], [-6.86, 0.33, 15.0], [-10.01, 0.0, 16.4], [-5.01, 0.0, 16.4], [-5.01, 2.89, 17.8], [-8.16, -2.56, 17.8], [-3.72, 2.89, 17.8], [-8.16, -0.33, 17.8], [-7.51, -1.45, 17.8], [-5.65, 1.77, 17.8], [-6.22, -1.45, 17.8], [-3.15, -0.33, 17.8], [-2.5, 1.45, 19.2], [-7.51, 1.45, 19.2], [-4.94, 0.05, 20.58], [-6.91, -3.21, 20.51], [-6.23, 0.07, 20.62], [-9.3, -1.1, 20.52], [-9.99, -0.02, 20.49], [-4.31, 1.17, 20.63], [-1.33, -0.04, 20.62], [-4.3, -1.06, 20.51], [-7.44, -1.42, 21.9], [-5.0, 2.85, 22.07], [-2.54, 1.3, 23.4], [-8.17, 0.26, 23.44], [-1.27, 1.12, 23.35], [-5.4, -1.89, 23.0], [-7.45, 1.32, 23.4], [-3.34, 0.29, 23.35], [-6.21, 1.27, 23.78], [-3.02, 2.5, 23.46], [-17.38, -4.44, 24.87], [-4.99, -0.45, 24.78], [-7.89, -0.47, 26.62], [-6.87, -1.98, 25.26], [-7.94, -1.5, 25.72], [-9.07, -1.9, 25.39], [-15.0, -3.11, 6.88], [-13.81, -2.66, 6.78], [-15.23, -4.38, 6.9], [-13.5, -6.64, 7.07], [-12.86, -4.54, 7.84], [-14.7, -8.44, 8.1], [-15.08, -5.79, 9.56], [-9.31, -4.65, 9.04], [-16.36, -5.82, 9.37], [-11.96, -2.55, 9.22], [-10.02, -5.73, 9.2], [-14.45, -4.68, 9.57], [-11.29, -5.61, 9.38], [-14.45, -6.89, 9.73], [-10.08, -2.97, 10.7], [-12.44, -7.15, 10.84], [-12.52, -4.34, 12.2], [-10.66, -1.12, 12.2], [-11.23, -4.34, 12.2], [-15.66, -7.55, 12.2], [-17.52, -4.34, 12.2], [-13.16, -5.45, 12.2], [-16.23, -4.34, 12.2], [-13.16, -3.22, 12.2], [-12.52, -1.45, 13.6], [-15.02, -5.78, 13.6], [-15.02, -2.89, 15.0], [-9.37, -1.77, 15.0], [-13.81, -7.23, 15.0], [-9.37, -4.01, 15.0], [-10.01, -2.89, 15.0], [-11.87, -6.11, 15.0], [-11.3, -2.89, 15.0], [-14.37, -4.01, 15.0], [-17.52, -4.34, 16.4], [-12.52, -4.34, 16.4], [-12.52, -1.45, 17.8], [-15.66, -6.9, 17.8], [-11.23, -1.45, 17.8], [-15.66, -4.66, 17.8], [-15.02, -5.78, 17.8], [-13.16, -2.56, 17.8], [-13.73, -5.78, 17.8], [-10.66, -4.66, 17.8], [-10.01, -2.89, 19.2], [-15.02, -2.89, 19.2], [-12.53, -4.36, 20.63], [-14.48, -7.49, 20.58], [-13.81, -4.32, 20.64], [-16.86, -5.38, 20.63], [-0.04, 0.04, 20.61], [-11.84, -3.26, 20.71], [-8.77, -4.44, 20.44], [-11.88, -5.47, 20.55], [-15.11, -5.75, 22.14], [-10.03, -5.71, 21.92], [-9.94, -3.01, 23.31], [-15.87, -3.59, 23.3], [-8.73, -2.94, 22.92], [-13.05, -5.71, 23.24], [-12.58, -6.9, 23.3], [-10.35, -4.16, 23.75], [-13.81, -2.74, 23.35], [-10.74, -2.0, 23.3], [-7.8, -4.27, 24.7], [-12.42, -3.84, 24.71], [-13.34, -5.37, 26.01], [-14.55, -7.11, 26.7], [-14.43, -5.95, 25.96], [-15.43, -5.66, 25.26], [-12.04, -6.54, 44.12], [-12.57, -2.96, 44.37], [-9.38, -5.31, 43.62], [-0.97, 1.56, 44.01], [-15.34, -5.85, 42.94], [-13.53, -5.51, 43.0], [-12.58, -3.77, 42.67], [-10.7, -4.16, 42.21], [-0.99, 0.14, 42.19], [-16.32, -4.87, 41.67], [-13.16, -7.05, 41.39], [-13.41, -2.86, 41.15], [-10.31, -5.38, 40.73], [-2.14, 1.06, 40.41], [-16.26, -5.93, 40.05], [-14.39, -6.31, 39.62], [-13.4, -4.29, 39.41], [-11.23, -4.79, 39.11], [-10.58, -2.65, 38.8], [-17.1, -4.98, 38.61], [-14.0, -7.52, 38.15], [-14.59, -3.21, 37.83], [-11.16, -5.88, 37.5], [-11.81, -1.92, 37.05], [-2.06, 2.27, 36.86], [-14.9, -6.91, 36.54], [-14.25, -4.77, 36.23], [-12.0, -4.93, 36.04], [-11.41, -3.13, 35.58], [-3.24, 3.34, 35.26], [-14.82, -8.0, 34.94], [-15.48, -4.04, 34.48], [-11.98, -6.35, 34.29], [-12.31, -2.52, 33.97], [-9.15, -4.72, 33.66], [-15.67, -7.05, 33.47], [-15.07, -5.25, 33.01], [-13.17, -5.28, 32.69], [-12.24, -3.61, 32.36], [-10.37, -3.97, 31.93], [-0.63, 0.22, 31.71], [-15.99, -4.64, 31.39], [-12.84, -6.84, 31.08], [-13.09, -2.64, 30.89], [-9.98, -5.17, 30.47], [-1.8, 1.25, 30.1], [-15.93, -5.73, 29.77], [-14.06, -6.07, 29.35], [-13.14, -4.01, 29.07], [-10.93, -4.59, 28.86], [-10.23, -2.43, 28.37], [-16.76, -4.82, 28.27], [-13.75, -7.33, 27.91], [-14.34, -3.02, 27.44], [-10.65, -5.99, 27.66], [-11.66, -1.77, 26.64], [-5.78, -0.04, 44.12], [-3.81, -0.79, 44.37], [-3.12, 1.19, 43.62], [-9.73, -0.61, 44.01], [-6.58, -3.69, 42.94], [-7.27, 0.99, 43.0], [-3.82, -1.61, 42.67], [-4.45, 2.34, 42.21], [-9.75, -2.03, 42.19], [-7.56, -2.7, 41.67], [-6.9, -0.55, 41.39], [-4.65, -0.69, 41.15], [-4.06, 1.12, 40.73], [-10.9, -1.11, 40.41], [-7.5, -3.77, 40.05], [-8.13, 0.19, 39.62], [-4.64, -2.12, 39.41], [-4.97, 1.71, 39.11], [-1.82, -0.48, 38.8], [-8.33, -2.81, 38.61], [-7.74, -1.02, 38.15], [-5.83, -1.04, 37.83], [-4.9, 0.63, 37.5], [-3.05, 0.25, 37.05], [-8.31, -4.24, 36.86], [-8.64, -0.41, 36.54], [-5.49, -2.6, 36.23], [-5.74, 1.58, 36.04], [-2.64, -0.97, 35.58], [-9.5, -3.16, 35.26], [-8.57, -1.49, 34.94], [-6.71, -1.87, 34.48], [-5.72, 0.15, 34.29], [-3.54, -0.36, 33.97], [-2.9, 1.79, 33.66], [-9.41, -0.54, 33.47], [-6.31, -3.08, 33.01], [-6.91, 1.22, 32.69], [-3.47, -1.45, 32.38], [-4.11, 2.53, 31.94], [-9.39, -1.94, 31.7], [-7.22, -2.49, 31.39], [-6.56, -0.35, 31.1], [-4.31, -0.48, 30.92], [-3.69, 1.33, 30.5], [-10.57, -0.92, 30.07], [-7.14, -3.58, 29.76], [-7.76, 0.39, 29.35], [-4.23, -1.95, 29.19], [-4.57, 1.91, 28.87], [-1.52, -0.23, 28.37], [-7.94, -2.65, 28.27], [-7.34, -0.83, 27.92], [-5.36, -0.91, 27.57], [-4.21, 0.52, 27.68], [-2.81, 0.49, 26.56]], "largest_force_eV_per_A": 0.212}, "notes_on_the_results": {"warnings": ["CaCO₃'s bare levels, and so the dipole, are those of its partly filled plane, and may be far from a real surface's. So may the line-up, where the crystals hardly bond.", "The joined cell has rearranged, moving an atom of O in CaCO₃ by 1.3 Å, and another search could end elsewhere."]}, "run_times": ["structure search with the learned potential PET-MAD and D3 (252 atoms): 1,781 s on 16 vCPUs (AMD EPYC).", "r²SCAN+rVV10 potentials and edges of a bulk crystal in our DFT code, 2 runs (8 to 10 atoms): 5 to 12 s each on 16 vCPUs (AMD EPYC, Intel Xeon).", "HSE06 band edges of a bulk crystal in our DFT code, 2 runs (8 to 10 atoms): 6 to 9 s each on 16 vCPUs (AMD EPYC).", "r²SCAN+rVV10 relaxation of a slab in our DFT code, 7 runs (112 to 252 atoms): 162 to 2,435 s each on 16 vCPUs (Intel Xeon).", "r²SCAN+rVV10 single point of a slab in our DFT code, 7 runs (112 to 252 atoms): 84 to 1,465 s each on 16 vCPUs (Intel Xeon)."]}